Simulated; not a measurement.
{"formula": "Fr5RbF6", "space_group": "C2/m", "property": "effective masses", "method": {"name": "r²SCAN without spin–orbit coupling or phonons, as the bare bands' conductivity masses, averaged over each edge's carriers at 300 K", "program": "The DFT code and BoltzTraP2 26.3.1", "known_error": "In our tests against HSE06 with spin–orbit coupling, r²SCAN's mean masses were 8% off for the electrons of 12 semiconductors and 13% off for the holes of nine, which were mostly too light."}, "notes": ["A carrier's mass is the harmonic mean over directions.", "The distance to the next band is the least at one k-point, among the states within 0.1 eV of the edge.", "Spin–orbit coupling on its heavy atoms can change the masses markedly.", "Coordinates of k are in the reciprocal axes of the conventional cell.", "The remaining notes are on the crystal's structure and ground state.", "Nearly all the compounds of Fr from which the hull is built are copies of like elements' compounds, so a missing competing phase is likelier than usual.", "The gap of a halide in r²SCAN is typically 25 to 35% too narrow, by our tests.", "With spin–orbit coupling a gap in r²SCAN is usually too narrow, so it needn't be nearer the real one than the gap without."], "values": {"electron_mass_mₑ": 0.36, "electron_density_of_states_mass_mₑ": 0.35, "effective_density_of_conduction_states_at_300_K_per_cm3": 5.3e+18, "conduction_bottom_at": "Γ", "distance_to_the_next_conduction_band_eV": 1.56, "hole_mass_mₑ": 2.5, "hole_masses_by_direction_mₑ": {"at 2° from [10−1]": 1.5, "at 2° from [101]": 3.8, "along b": 3.9}, "hole_density_of_states_mass_mₑ": 7.6, "effective_density_of_valence_states_at_300_K_per_cm3": 5.3e+20, "valence_top_at": "zone-boundary point k = (0, 1, 0)", "distance_to_the_next_valence_band_eV": 0.01}, "structure": {"cell": {"a": 7.453, "b": 12.902, "c": 7.447, "beta": 109.54}, "sites": [["Fr", "2a", 0, 0, 0], ["Fr", "4g", 0, 0.3331, 0], ["Fr", "4h", 0, 0.1666, 0.5], ["Rb", "2d", 0, 0.5, 0.5], ["F", "4i", 0.2648, 0, 0.7432], ["F", "8j", 0.2383, 0.3419, 0.7406]], "relaxed_in": "r²SCAN", "starting_structure": "a guess, made by putting other elements into another crystal's structure, with its cell estimated from like compounds, by learned potentials and a fit to DFT's volumes"}, "ground_state": {"method": "r²SCAN", "program": "dft", "energy_above_hull_meV_per_atom": 7, "magnetic_order": "none"}, "run_times": {"this_property": ["r²SCAN single point with band energies, 5 runs (12 atoms, 3×3×3 k-mesh): from 8 s (bands at 55 k-points) to 43 s (bands at 294 k-points) on 16 vCPUs (Intel Xeon), summing to 2.7 min.", "r²SCAN single point with band energies (12 atoms, 3×3×3 k-mesh, bands at 44 k-points): 23 s on 4 vCPUs (Intel Xeon).", "BoltzTraP2, band interpolation and Boltzmann transport (12 atoms, 10 bands, 620 irreducible k-points): 20 s on 4 vCPUs (AMD EPYC).", "Together these used 47 vCPU-minutes."]}}